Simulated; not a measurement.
{"formula": "Cu3VSeS3", "space_group": "R3m", "property": "effective masses", "method": {"name": "r²SCAN without spin–orbit coupling or phonons, as the bare bands' conductivity masses, averaged over each edge's carriers at 300 K", "program": "The DFT code and BoltzTraP2 26.3.1"}, "notes": ["A carrier's mass is the harmonic mean over directions.", "The distance to the next band is the least at one k-point, among the states within 0.1 eV of the edge.", "Spin–orbit coupling splits a degenerate valence top, and can make the holes' density-of-states mass lighter.", "Coordinates of k are in the reciprocal axes of the conventional cell.", "The remaining notes are on the crystal's structure and ground state.", "r²SCAN puts Cu's and Ag's filled d levels too high, so such a compound's gap is typically 0.6 to 1.1 eV too narrow, and can close."], "caution": "Some of these results are doubtful; see the notes after them.", "values": {"electron_mass_mₑ": 2.2, "electron_masses_by_direction_mₑ": {"in the ab plane": 2.2, "along c": 2.1}, "electron_density_of_states_mass_mₑ": 4.4, "effective_density_of_conduction_states_at_300_K_per_cm3": 2.3e+20, "conduction_bottom_at": "zone-boundary point k = (0.5, 0, 0.5)", "distance_to_the_next_conduction_band_eV": 0.08, "hole_mass_mₑ": 0.87, "hole_masses_by_direction_mₑ": {"in the ab plane": 0.87, "along c": 0.89}, "hole_density_of_states_mass_mₑ": 1.6, "effective_density_of_valence_states_at_300_K_per_cm3": 4.9e+19, "valence_top_at": "zone-boundary point k = (0, 1, 0.5)", "distance_to_the_next_valence_band_eV": 0.0}, "structure": {"cell": {"a": 7.747, "c": 9.223}, "sites": [["Cu", "9b", 0.1639, 0.8361, 0], ["V", "3a", 0, 0, 0.169], ["Se", "3a", 0, 0, 0.4227], ["S", "9b", 0.1788, 0.8212, 0.7544]], "relaxed_in": "r²SCAN", "starting_structure": "a guess, made by putting other elements into another crystal's structure, and relaxing or resizing it with learned potentials"}, "ground_state": {"method": "r²SCAN", "program": "dft", "energy_above_hull_meV_per_atom": 0, "magnetic_order": "none"}, "notes_on_the_results": {"notes": ["Two bands meet at the valence top.", "The gap of these bands, 1.11 eV, is well under HSE06's with spin–orbit coupling, 1.90, so their edges may be other states than the real ones, or have other shapes."], "on_the_method": {"known_error": "These bands' gap is far from HSE06's, which our tests don't cover, and a light band's mass can then be off by a factor of two or more."}}, "run_times": {"this_property": ["r²SCAN single point with band energies, 2 runs (8 atoms, 54 k-points): 9 s (bands at 20 k-points) and 16 s (bands at 58 k-points) on 4 vCPUs (AMD EPYC).", "r²SCAN single point with band energies, 4 runs (8 atoms, 54 k-points): from 12 s (bands at 320 k-points) to 18 s (bands at 283 k-points) on 16 vCPUs (AMD EPYC), summing to 60 s.", "BoltzTraP2, band interpolation and Boltzmann transport (8 atoms, 6 bands, 578 irreducible k-points): 30 s on 4 vCPUs (AMD EPYC).", "Together these used 20 vCPU-minutes."]}}